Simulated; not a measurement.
{"formula": "La4Pd2Ga5", "space_group": "P2/m", "property": "plasma frequency and Fermi velocity", "method": {"name": "r²SCAN", "program": "The DFT code and BoltzTraP2 26.3.1", "known_error": "In our tests on 28 metals, its plasma frequencies missed the measured ones by 13% in the median and were mostly too high, most of all in the magnets Fe and FeSn, at 1.7 and 2.6 times the measured."}, "notes": ["BoltzTraP2 interpolated the bands from 1548 irreducible k-points. The sums over the Fermi surface are at 300 K, without spin–orbit coupling. The plasma frequency is Drude's, unscreened. All electrons are taken to have one mean free path λ, which isn't calculated. Correlations that make electrons heavier are left out."], "structure": {"cell": {"a": 7.211, "b": 3.951, "c": 9.332, "beta": 93.52}, "sites": [["La", "2m", 0.2407, 0, 0.5642], ["La", "2m", 0.3224, 0, 0.1235], ["Pd", "2n", 0.4299, 0.5, 0.356], ["Ga", "1b", 0, 0.5, 0], ["Ga", "2n", 0.0549, 0.5, 0.2959], ["Ga", "2n", 0.2932, 0.5, 0.8387]], "relaxed_in": "r²SCAN", "starting_structure": "a guess, made by putting other elements into a known structure and scaling its cell"}, "values": {"plasma_frequency_eV": 3.41, "rms_fermi_velocity_1e5_m_per_s": 4.04, "resistivity_times_mean_free_path_1e-16_ohm_m2": 18.1, "lowest_plasma_frequency_eV": 2.45, "highest_plasma_frequency_eV": 4.47, "resistivity_times_mean_free_path_along_best_axis_1e-16_ohm_m2": 11.2, "resistivity_times_mean_free_path_along_worst_axis_1e-16_ohm_m2": 31.3}, "ground_state": {"method": "r²SCAN", "program": "dft", "energy_above_hull_meV_per_atom": 177, "magnetic_order": "none"}, "notes_on_the_results": {"notes": ["The plasma frequency is 4.47 eV along b, 2.99 at 10° from a and 2.45 at 10° from the normal to the ab plane, with a root mean square of 3.41. On their own k-mesh, these sums have 0.66 states per eV and atom at the Fermi level.", "The resistivity times λ is 11.2 × 10⁻¹⁶ Ω m² along b, 22.3 at 5° from a and 31.3 at 5° from the normal to the ab plane, with a harmonic mean of 18.1."]}, "run_times": {"this_property": ["r²SCAN single point with band energies, 8 runs (11 atoms, 168 k-points): from 17 s (bands at 84 k-points) to 43 s (bands at 774 k-points) on 16 vCPUs (AMD EPYC), summing to 3.8 min.", "BoltzTraP2, band interpolation and Boltzmann transport, 4 runs (11 atoms, 9 bands): from 4 s (84 irreducible k-points) to 12 s (1,548 irreducible k-points) on 4 vCPUs (AMD EPYC), summing to 26 s.", "Together these used 62 vCPU-minutes."]}}